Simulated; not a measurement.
{"series": "Reactions of TiH3Cl in the gas: exchange at Ti–Cl", "what_changes": "the other molecule", "about": "These values are gathered from the members' own records, and the series may have further members that aren't given here. A pair of members is compared in the methods that have both. The methods disagree on it if two put it in opposite orders, each by more than any stated margin, and it's otherwise too close to tell if one is within that margin. Signs are counted likewise. A percentage is null where the mean size is within the margin. Agreement between methods doesn't show that they're right.", "quantities": [{"quantity": "the reaction's enthalpy at 298 K, in kJ/mol", "methods_and_checks": ["Single points in def2-TZVPD in PySCF, on ωB97X-D3(BJ) structures (or in a few cases ωB97X-V's) that the learned potential OrbMol-v2 proposed, with harmonic thermal terms. Each is one reaction of free molecules in the gas, which was listed by rule, and the pair may react faster in another way. Against measurements on small molecules, ωB97M-V missed three of our five marks. Its reaction enthalpies are off by 7 kJ/mol on average (8%) in 27 cases with no transition metal, which passed, and by 20 (24%) in 14 with one, which missed. Its 16 rates of abstraction are off threefold on average, which passed. Its 12 other rates are off twentyfold, and their changes between like cases by 106%, which missed. The worst are its only two of transition metals: Ti(NMe2)4 with NH3 is ten million times too slow, for no known reason, and Fe(CO)4 with H2, which changes spin, 20,000 times too fast. Its 20 activation energies are off by 7 kJ/mol (42%), which missed. In that order CCSD(T), which lacks that Ti case, is off by 6%, 16%, elevenfold, eightfold and 21%. Four more cases have no calculated rate. Nearly all the rates are of silanes and germanes, and none is of Mo, W, Ru, Rh or Ir, nor of an exchange between centres, a silylation, an addition to an oxo or a transfer of O."], "members": [{"member": "TiH3Cl + AlH3 → TiH4 + AlH2Cl", "note": "Its own record has doubts.", "ωB97M-V": 46.5, "PW6B95-D3(BJ)": 52.8, "PBE0-D3(BJ)": 53.3, "r²SCAN-D4": 57.0}, {"member": "TiH3Cl + BH3 → TiH4 + BH2Cl", "note": "Its own record has doubts.", "ωB97M-V": 110.7, "PW6B95-D3(BJ)": 114.5, "PBE0-D3(BJ)": 113.5, "r²SCAN-D4": 121.1}, {"member": "TiH3Cl + H2 → TiH4 + HCl", "ωB97M-V": 197.3, "PW6B95-D3(BJ)": 206.1, "PBE0-D3(BJ)": 202.9, "r²SCAN-D4": 216.1}, {"member": "TiH3Cl + SiH4 → TiH4 + SiH3Cl", "ωB97M-V": 122.8, "PW6B95-D3(BJ)": 130.0, "PBE0-D3(BJ)": 129.7, "r²SCAN-D4": 137.1}], "agreement": {"margin": 4.0, "all methods": {"on_each_member's_sign": {"agree": 4, "disagree": 0}, "on_each_pair's_order": {"agree": 6, "disagree": 0}}, "PW6B95-D3(BJ) against ωB97M-V": {"on_each_member's_sign": {"agree": 4, "disagree": 0}, "on_each_pair's_order": {"agree": 6, "disagree": 0}, "mean_difference": 6.52, "mean_absolute_difference_as_percent_of_the_mean_size": 5.5, "mean_absolute_difference_in_changes_between_members_as_percent_of_their_mean_size": 3.4}, "PBE0-D3(BJ) against ωB97M-V": {"on_each_member's_sign": {"agree": 4, "disagree": 0}, "on_each_pair's_order": {"agree": 6, "disagree": 0}, "mean_difference": 5.52, "mean_absolute_difference_as_percent_of_the_mean_size": 4.6, "mean_absolute_difference_in_changes_between_members_as_percent_of_their_mean_size": 2.9}, "r²SCAN-D4 against ωB97M-V": {"on_each_member's_sign": {"agree": 4, "disagree": 0}, "on_each_pair's_order": {"agree": 6, "disagree": 0}, "mean_difference": 13.5, "mean_absolute_difference_as_percent_of_the_mean_size": 11.3, "mean_absolute_difference_in_changes_between_members_as_percent_of_their_mean_size": 6.2}}}]}